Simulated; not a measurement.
{"material": "I-42d SiO₂(100) on R-3 BaSnF₆(01-12)", "family": "junctions of semiconductors and insulators", "design": {"substrate": "BaSnF6", "film": "SiO2 I-42d", "fit": 1}, "method": "One abrupt interface between two stoichiometric slabs in vacuum, at 0 K, with the film strained to the substrate. Indices are on the axes of each space group's standard setting. Each crystal was relaxed beforehand in r²SCAN+rVV10 in VASP. The learned potential PET-MAD ranked its faces and endings, and with D3 chose the arrangement, and but for magnetic metals and some other magnets set the film's thinning and inner displacements and each slab's far face, which DFT holds as they are. r²SCAN+rVV10 in our DFT code (PAW, 480 eV, dipole correction) relaxed up to 6 Å on each side of the interface, and the same atoms of each slab alone, for up to three pairs of endings. The values are those of the pair with the highest work of separation less the cost of its two cuts, which is the potential's less what the bare slabs gain in DFT. That pair's bare film is then compared, by its shape, with a table, made once beforehand, of the substrates that this library's calculations relaxed for the same cut of its face. Here the most like of them lies clearly above the lowest in a cell that tiles this one, of those with no more paired anions. So the film is also started from that lowest slab, strained to fit, and relaxed and run in the same way as the search's. It ends 1.06 J/m² lower, so the work of separation, the film's bare levels and the dipole are that film's. The field that carries the film's band edges to the interface in the joined cell is still fitted with the search's own film. Band edges are those of the unstrained bulk crystals in HSE06, plus any spin–orbit shift, lined up by the atoms' potentials in each slab's middle, and followed to the interface along any field there. The spin–orbit shifts of BaSnF₆ are from r²SCAN in VASP.", "check_against_measurements": {"summary": "The valence offsets were compared with published measurements on 103 pairs, whatever face was measured, and the conduction offsets on 40, many of them derived from measured gaps. They were 0.91 and 0.93 eV off (root mean square). Half of the valence offsets were within 0.38 eV, but 19 missed by over 1 eV, and the worst by 3.9 eV. Sorted afterwards, those with a face that is said to be made neutral by a partly filled plane, or with a warning of a field, did no better than predicting no change, and those with a gap of over 6 eV were about 1.2 eV off. The work and the dipole are unchecked. About a fifth of the library was added after this comparison: most of its magnets, ordered alloys and semimetals, every crystal of over 24 atoms, and those with Pr, Nd or a noble gas.", "properties": {"valence offset": {"bar": "missed, with a mean error in a change of 0.92 eV, against a bar of 0.35 and 1.76 for predicting no change", "least_change_taken_as_resolved": "0.95 eV"}, "conduction offset": {"bar": "missed, with a mean error in a change of 0.70 eV, against a bar of 0.35 and 1.42 for predicting no change", "least_change_taken_as_resolved": "0.95 eV"}}}, "known_limit": "Our DFT code often warns that a k-mesh, which is shifted off Γ, lacks the crystal's symmetry. For 107 bulk crystals with that warning, the HSE06 gaps were within 0.1 eV of VASP's. Its effect on the slabs is untested.", "warnings": ["Nothing tests how far the two crystals would react in time, or whether this interface could be grown. Other faces, endings or oxygen contents can give very different values."], "caution": "Some of these results are doubtful; see the notes after them.", "substrate": {"formula": "BaSnF6", "space_group": "R-3", "lattice_lengths_A": [7.32, 7.32, 7.318], "face": "(01-12)", "cells_in_the_ending": 1, "outer_planes_before_relaxing": "F, F at 0.9 Å, F at 1.3 Å, BaSn at 1.8 Å", "on_the_relaxed_bare_face": "each element's outermost atom lies at a depth of 0.0 Å for F, 1.6 Å for Sn and 1.9 Å for Ba", "hse06_gap_eV": 7.75, "r2scan_rvv10_gap_without_spin_orbit_coupling_eV": 6.27, "spin_orbit_coupling_included": true, "bare_ionisation_energy_eV": 11.05, "bare_electron_affinity_eV": 3.3}, "film": {"formula": "SiO2", "space_group": "I-42d", "lattice_lengths_A": [4.886, 4.886, 7.298], "face": "(100)", "cells_in_the_ending": 1, "outer_planes_before_relaxing": "O, O at 0.7 Å, Si₂ at 1.2 Å, O at 1.7 Å (the cut goes through a plane of O₂, and leaves it partly filled, with O)", "on_the_relaxed_bare_face": "each element's outermost atom lies at a depth of 0.0 Å for O and 1.2 Å for Si", "note": "The lattice lengths are the unstrained crystal's, and the bare levels the strained film's.", "hse06_gap_eV": 7.83, "r2scan_rvv10_gap_without_spin_orbit_coupling_eV": 6.53, "spin_orbit_coupling_included": false, "bare_ionisation_energy_eV": 9.84, "bare_electron_affinity_eV": 2.02}, "fit": "1 cell of SiO₂(100) on 1 of BaSnF₆(01-12), with [010] along [01-1-1], in 35.7 Å² and 96 atoms; the film is strained by +0.3% and −0.1% in the plane and −0.4% along its normal", "values": {"valence_offset_eV": 0.87, "conduction_offset_eV": 0.95, "work_of_separation_J_per_m2": 1.38, "shortest_distance_across_A": 1.6, "interface_dipole_eV": -0.33, "alignment": "staggered (type II), with the lower conduction edge in BaSnF₆ and the higher valence edge in SiO₂"}, "standard_errors": {}, "definitions": {"valence_offset_eV": "The film's valence edge less the substrate's.", "conduction_offset_eV": "The film's conduction edge less the substrate's.", "work_of_separation_J_per_m2": "The energy to part the interface into two relaxed slabs, with the film still strained.", "shortest_distance_across_A": "The shortest distance between an atom of the substrate and one of the film.", "interface_dipole_eV": "How far joining raises the film's levels against the substrate's, from where a common vacuum level puts them."}, "search": ["the learned potential PET-MAD, with D3's dispersion, relaxed 32 placings, and has a work of separation of 2.40 J/m² for this one, against its own bare slabs", "BaSnF₆ ends, before relaxing and in one cell of its face, in F, F at 0.9 Å, F at 1.3 Å, BaSn at 1.8 Å", "SiO₂ ends, before relaxing and in one cell of its face, in O, O at 0.7 Å, Si₂ at 1.2 Å, O at 1.7 Å (the cut goes through a plane of O₂, and leaves it partly filled, with O)"], "other_endings": [], "bonding": "shortest distance across 1.60 Å (Si–F, the film's atom first); contacts within 1.17 times their covalent radii and 0.7 Å of both atoms' shortest: Si–F 2.8 per nm² at 1.60 Å, O–Sn 2.8 per nm² at 1.98 Å", "structure": {"cell_A": [[4.88, 0.0, 0.0], [0.0, 7.32, 0.0], [0.0, 0.0, 53.76]], "symbols": "F F F Ba Sn F F F F F F Ba Sn F F F F F F Ba Sn F F F F F F Ba Sn F F F F F F Ba Sn F F F F F F Ba Sn F F F O O Si Si O O O O Si Si O O O O Si Si O O O O Si Si O O O O Si Si O O O O Si Si O O O O Si Si O O O O Si Si O O", "substrate_atoms": 48, "positions_from_the_learned_potential_A": [[3.31, 6.94, 7.27], [0.23, 1.64, 8.26], [0.68, 5.9, 8.54], [1.84, 3.64, 9.22], [4.23, 7.31, 8.92], [2.71, 1.14, 9.58], [3.2, 5.86, 9.9], [4.19, 3.31, 10.47], [0.08, 0.35, 10.74], [0.94, 5.15, 11.44], [1.54, 2.56, 11.77], [2.45, 7.31, 12.19], [4.86, 3.66, 12.31], [3.28, 4.74, 12.79], [3.93, 2.16, 13.16], [4.81, 6.9, 13.64], [0.68, 4.08, 14.1], [1.56, 1.5, 14.58], [2.18, 6.23, 14.94], [3.05, 3.66, 15.45], [0.61, 0.0, 15.45], [3.91, 1.09, 15.97], [4.54, 5.82, 16.33], [0.54, 3.24, 16.81], [1.29, 0.42, 17.27], [2.17, 5.16, 17.75], [2.79, 2.57, 18.11], [3.66, 0.0, 18.62], [1.22, 3.66, 18.62], [4.52, 4.75, 19.14], [0.27, 2.16, 19.5], [1.15, 6.9, 19.98], [1.9, 4.08, 20.44], [2.79, 1.49, 20.97], [3.41, 6.23, 21.3], [4.27, 3.65, 21.87], [1.83, 7.3, 21.79], [0.29, 1.09, 22.33], [0.85, 5.82, 22.65], [1.78, 3.35, 23.28], [2.49, 0.29, 23.64], [3.57, 5.08, 24.26], [3.97, 2.46, 24.42], [4.86, 0.0, 24.9], [2.5, 3.61, 25.13], [1.18, 4.99, 25.57], [1.83, 7.2, 27.08], [1.46, 2.06, 25.72], [2.26, 7.27, 46.49], [0.43, 1.95, 45.81], [1.65, 0.83, 45.43], [4.19, 2.48, 44.85], [2.75, 1.93, 44.69], [4.49, 3.81, 44.05], [0.92, 0.21, 44.05], [2.59, 5.55, 43.37], [3.85, 4.73, 42.83], [1.42, 6.56, 42.87], [0.16, 5.69, 42.34], [2.0, 0.1, 41.63], [3.39, 3.75, 41.64], [0.25, 1.93, 40.94], [1.47, 1.02, 40.41], [3.91, 2.84, 40.41], [2.69, 1.93, 39.88], [4.44, 3.76, 39.19], [0.94, 0.1, 39.19], [2.69, 5.59, 38.5], [3.91, 4.68, 37.98], [1.47, 6.5, 37.98], [0.25, 5.59, 37.45], [2.0, 0.1, 36.76], [3.38, 3.76, 36.76], [0.25, 1.93, 36.07], [1.47, 1.02, 35.54], [3.91, 2.84, 35.54], [2.69, 1.93, 35.01], [4.44, 3.76, 34.33], [0.94, 0.1, 34.33], [2.69, 5.59, 33.64], [3.91, 4.68, 33.11], [1.47, 6.5, 33.11], [0.25, 5.59, 32.58], [1.99, 0.13, 31.91], [3.4, 3.77, 31.87], [0.37, 2.08, 31.15], [1.53, 1.06, 30.68], [3.96, 2.89, 30.64], [2.81, 1.87, 30.15], [4.35, 3.83, 29.38], [0.96, 0.13, 29.5], [2.26, 5.27, 28.72], [3.65, 4.62, 28.15], [1.21, 6.4, 28.32], [4.65, 5.88, 27.81], [3.42, 3.71, 26.88]], "relaxed_positions_A": [[3.31, 6.94, 7.27], [0.23, 1.64, 8.26], [0.68, 5.9, 8.54], [1.84, 3.64, 9.22], [4.23, 7.31, 8.92], [2.71, 1.14, 9.58], [3.2, 5.86, 9.9], [4.19, 3.31, 10.47], [0.08, 0.35, 10.74], [0.94, 5.15, 11.44], [1.54, 2.56, 11.77], [2.45, 7.31, 12.19], [4.86, 3.66, 12.31], [3.28, 4.74, 12.79], [3.93, 2.16, 13.16], [4.81, 6.9, 13.64], [0.68, 4.08, 14.1], [1.56, 1.5, 14.58], [2.18, 6.23, 14.94], [3.05, 3.66, 15.45], [0.61, 0.0, 15.45], [3.91, 1.09, 15.97], [4.54, 5.82, 16.33], [0.54, 3.24, 16.81], [1.29, 0.42, 17.27], [2.17, 5.16, 17.75], [2.79, 2.57, 18.11], [3.66, 0.0, 18.62], [1.22, 3.66, 18.62], [4.52, 4.75, 19.14], [0.27, 2.16, 19.5], [1.15, 6.9, 19.98], [1.9, 4.08, 20.44], [2.79, 1.49, 20.97], [3.41, 6.23, 21.3], [4.27, 3.65, 21.87], [1.83, 7.3, 21.78], [0.29, 1.09, 22.32], [0.85, 5.83, 22.64], [1.78, 3.35, 23.27], [2.49, 0.29, 23.63], [3.56, 5.07, 24.25], [3.97, 2.46, 24.41], [4.86, -0.01, 24.88], [2.5, 3.6, 25.12], [1.18, 4.99, 25.56], [1.83, 7.2, 27.08], [1.46, 2.05, 25.7], [2.26, 7.27, 46.48], [0.42, 1.96, 45.79], [1.64, 0.83, 45.41], [4.19, 2.49, 44.83], [2.74, 1.94, 44.68], [4.48, 3.81, 44.03], [0.92, 0.22, 44.04], [2.58, 5.56, 43.36], [3.85, 4.73, 42.82], [1.41, 6.56, 42.86], [0.16, 5.69, 42.32], [1.99, 0.11, 41.62], [3.38, 3.75, 41.63], [0.25, 1.94, 40.93], [1.46, 1.02, 40.4], [3.9, 2.85, 40.4], [2.68, 1.93, 39.87], [4.43, 3.76, 39.18], [0.93, 0.1, 39.18], [2.68, 5.6, 38.49], [3.9, 4.68, 37.96], [1.46, 6.51, 37.96], [0.24, 5.59, 37.43], [1.99, 0.1, 36.75], [3.37, 3.76, 36.75], [0.25, 1.94, 36.06], [1.46, 1.02, 35.53], [3.9, 2.85, 35.53], [2.68, 1.93, 35.0], [4.43, 3.76, 34.31], [0.93, 0.1, 34.31], [2.68, 5.6, 33.62], [3.9, 4.68, 33.1], [1.46, 6.51, 33.1], [0.24, 5.6, 32.57], [1.99, 0.13, 31.9], [3.39, 3.77, 31.86], [0.37, 2.08, 31.14], [1.53, 1.06, 30.67], [3.95, 2.9, 30.62], [2.81, 1.87, 30.14], [4.35, 3.83, 29.37], [0.95, 0.14, 29.49], [2.26, 5.27, 28.72], [3.65, 4.62, 28.14], [1.21, 6.4, 28.31], [4.65, 5.88, 27.8], [3.41, 3.72, 26.87]], "largest_force_eV_per_A": 0.03}, "notes_on_the_results": {"warnings": ["Alone, the slab of SiO₂ has states deep in its gap, as a face that isn't fully reconstructed does. Its bare levels, the dipole and the work may therefore be far from a real surface's, and so may the line-up where the crystals hardly bond.", "The joined cell has rearranged, moving an atom of F in BaSnF₆ by 2.8 Å, and another search could end elsewhere.", "The crystals have begun to react or mix, and the values include that. These atoms have lost at least half of their shortest bonds to their own crystal, and are bonded to the other: 1 F of BaSnF₆ (from Sn to Si).", "Alone, the slab of SiO₂ has rearranged, moving an atom of O by 2.2 Å. Its bare levels are that slab's, and the work is measured against it.", "The joined cell is the search's own, and wasn't started again from the lower bare film, so it may not be the lowest. A lower one would have a higher work, and could have another line-up and dipole.", "The comparison with measurements had each search's own bare slabs and joined cell, so it doesn't test a work that is found this way."]}, "run_times": ["structure search with the learned potential PET-MAD and D3 (96 atoms): 313 s on 16 vCPUs (AMD EPYC).", "r²SCAN+rVV10 potentials and edges of a bulk crystal in our DFT code, 2 runs (6 to 8 atoms): 6 s each on 16 vCPUs (AMD EPYC).", "HSE06 band edges of a bulk crystal in our DFT code, 2 runs (6 to 8 atoms): 8 s each on 16 vCPUs (AMD EPYC).", "r²SCAN+rVV10 relaxation of a slab in our DFT code, 3 runs (48 to 96 atoms): 60 to 73 s each on 16 vCPUs (AMD EPYC, Intel Xeon).", "r²SCAN+rVV10 single point of a slab in our DFT code, 3 runs (48 to 96 atoms): 19 to 55 s each on 16 vCPUs (AMD EPYC, Intel Xeon).", "r²SCAN+rVV10 relaxation of the film that starts from the table's slab in our DFT code (48 atoms): 34 s on 16 vCPUs (Intel Xeon).", "r²SCAN+rVV10 single point of the film that starts from the table's slab in our DFT code (48 atoms): 33 s on 16 vCPUs (Intel Xeon).", "HSE06 band edges of BaSnF₆, at listed points and over the zone, in our DFT code (8 atoms): 15 s on 16 vCPUs (AMD EPYC).", "HSE06 band edges of SiO₂, at listed points and over the zone, in our DFT code (6 atoms): 9 s on 16 vCPUs (AMD EPYC)."]}